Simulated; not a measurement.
{"series": "Thermal ALD from TiI4 and Si2Cl6 and then H2", "what_changes": "the film or its face", "about": "These values are gathered from the members' own records, and the series may have further members that aren't given here. A pair of members is compared in the methods that have both. The methods disagree on it if two put it in opposite orders, each by more than any stated margin, and it's otherwise too close to tell if one is within that margin. Signs are counted likewise. A percentage is null where the mean size is within the margin. Agreement between methods doesn't show that they're right.", "quantities": [{"quantity": "the width of the film's window of self-limited growth up to 400 °C, in K (25 for each temperature in it)", "methods_and_checks": ["Our own mean-field simulations of thermal ALD on one face of the film, every 25 °C from 50 to 650 °C, with rate constants from plane-wave DFT: rev-vdW-DF2's structures and vibrations, and each functional's single points. Doses are 10 Pa of the precursor for 2 s and 100 Pa of each co-reactant for 10 s. optB88-vdW is close kin to rev-vdW-DF2, and RPBE has no dispersion, which can give a molecule a false barrier to landing. The model has only the film's own surface and buries free carbon only where a quantity says so, so it can miss the decomposition that ends a real window. It assumes that by-products never return, so that an uphill cycle can run, that a dose of Si or B limits itself, and that just one layer of a compound film can react in a cycle, and mixes freely. It also assumes that H and a co-reactant's own species don't crowd the precursor's, though in DFT's layers they do. Many windows rest on that, so a note gives rev-vdW-DF2's value with shared crowding where it differs. Each cycle has its own list of steps, whose choice can change a carbon-bearing precursor's growth hundreds of times, and decide whether there is any. A full layer can jam, since a step's products need their whole size in it, which can give a false lack of growth. Growth can be very sensitive to those sizes: making one residue 7% smaller cut one cycle's a hundredfold, and giving fragments that differ only in H their own sizes, in place of one, moved some onsets by over 200 K, in several functionals alike. Growth counts as the film's where it's near its composition, the precursor doesn't go on depositing with its residues, and no one foreign solid stays favoured, with over one atom a nm² of its foreign elements on the face, through all the doses (in unlimited growth, the precursor's) of the last cycle, or of most of the last ones where they swing. One usually is after some dose, so a real film may be impure. Growth doesn't count as self-limited where a longer dose of the precursor, or of a co-reactant with Al or Zn, was found to raise the deposit steeply, to several layers. All four functionals put every checked deposition from a halide, a carbonyl or RuO4 too far uphill, by about half of its enthalpy's mean size, so a lack of growth, or etching, may be false even where they agree. This model missed our pass mark against published processes (70% of each outcome right, and temperatures within 50 K, better than guessing their median and 75% in order). So did an earlier version, whose cases guided its changes. It ran at its own doses, on flat faces, and is fitted to no case, but wasn't built blind to any. Growth counted, self-limited or not, at any temperature that the paper tried, unless one foreign solid stayed favoured. The figures are rev-vdW-DF2's. Its new cases are too few for a pass. Of 6 processes that grew the metal, it grew it in 3, but all of those are just old cases with one more dose. In 6 that grew an oxide or a nitride, it grew no metal, but nothing else either. For 7 precursors, its temperatures of decomposition were a mean 219 K from the published ones (42% of the absolute temperature; +162 K with its sign), or 120 K (23%; +40 K) if their carbon can become graphite, against 85 K for guessing their median. Many of the published ones are only upper bounds, and one is disputed. On the old cases, which are no test of the changes, it grew the metal in 19 of the 24 that did (RPBE in 4, and rev-vdW-DF2 in 2 if every adsorbate crowds every other), and wrongly in 3 of the 11 that didn't. It was off by 78 K (16%; +58 K) in 18 lowest reported temperatures of growth, against 47 K for guessing, and by 267 K (50%; +255 K) in 8 of decomposition, or 126 K (24%; +37 K) with graphite, against 86 K. Temperatures outside 50 to 650 °C count as those ends, and without graphite 9 of the 15 precursors didn't decompose below 650 °C. Most of the processes that grew the metal burn the ligands of Ru, Rh or Ir, and none confirms the model's growth from a chloride, or of a silicide or an aluminide. The model also missed our pass mark on published processes for Co, Cu, Ni, Pt, W and four nitrides, with no silicide or aluminide among them. They were listed beforehand, but the model was then changed after runs on closely related cycles, and a few weren't calculated. In rev-vdW-DF2 it grew the metal in 13 of 15 that did (7 if every adsorbate crowds every other, and 4 in RPBE), though two of those were only a Cu precursor's own decomposition. The count stayed at 13 until more of nitrogen's steps were added, which made it 14, but that came after these results had been seen, so the gain is no test. It grew the metal in just 2 of 12 more that had been set aside as poorer tests. It grew a conducting nitride in 2 of 10 that did, and only from 450 °C. Of 28 that gave an oxide, another nitride or nothing, it wrongly grew the conductor in 11 (4 with that crowding), and nothing in 14. With O₂ or O₃ as the only co-reactant, all 12 processes of Co, Cu, Ni and W really gave oxides, but it gave the metal in 7. It was off by a mean 122 K (23% of the absolute temperature; +89 K with its sign) in 11 lowest reported temperatures of growth, most of all on the nitrides, against 79 K for guessing their median. In 11 temperatures of decomposition, many only bounds and none on Cu or Ni, it was off by 264 K (51%; +264 K), or 135 K (26%; +84 K) with graphite, against 66 K. Those figures count as 650 °C the 2 that didn't grow below that, and the 7 that didn't decompose (1 with graphite)."], "members": [{"member": "C49-TiSi₂(021)", "note": "Up to 400 °C the film is etched as TiI3 (which is assumed to be as volatile as TiBr3) in only some functionals (400 °C in RPBE), so that may be their error.", "rev-vdW-DF2": 0.0, "r²SCAN+rVV10": 0.0, "optB88-vdW": 0.0, "RPBE": 0.0}, {"member": "C54-TiSi₂(111)", "note": "With shared crowding, 0 K. In rev-vdW-DF2 at 325 °C more of the metal goes into TiSi than into TiSi2. It counts as the film because the whole deposit is within 9 at.% of its composition. Near or below the simulated amounts of Si*, DFT's layers rebuild the face or react, so their saturation is unsure, and a real face may go on reacting.", "r²SCAN+rVV10": 0.0, "optB88-vdW": 0.0, "RPBE": 0.0}, {"member": "C54-TiSi₂(131)", "note": "Up to 400 °C the film is etched as TiI3 (which is assumed to be as volatile as TiBr3) in only some functionals (400 °C in r²SCAN+rVV10; 325 to 400 °C in RPBE), so that may be their error.", "rev-vdW-DF2": 0.0, "r²SCAN+rVV10": 0.0, "optB88-vdW": 0.0, "RPBE": 0.0}, {"member": "TiSi(210)", "note": "TiI3 (which is assumed to be as volatile as TiBr3) leaves as fast as its vapour pressure in the model allows at 200 °C in r²SCAN+rVV10. That rate is an upper bound, and the pressure can be several powers of ten off, so any etching, onset or end of growth there is unsure. Up to 400 °C the film is etched as TiCl4 in only some functionals (400 °C in optB88-vdW), so that may be their error. Up to 400 °C the film is etched as TiI3 (which is assumed to be as volatile as TiBr3) in only some functionals (375 to 400 °C in RPBE), so that may be their error. In rev-vdW-DF2 at 325 °C a dose converts or removes nearly all of the main solid in the one layer within reach, so with a deeper reach it might go on.", "rev-vdW-DF2": 0.0, "r²SCAN+rVV10": 0.0, "optB88-vdW": 0.0, "RPBE": 0.0}, {"member": "Ti₅Si₃(0001)", "note": "In rev-vdW-DF2 at 350 to 400 °C a dose converts or removes nearly all of the main solid in the one layer within reach, so with a deeper reach it might go on.", "rev-vdW-DF2": 0.0, "r²SCAN+rVV10": 0.0, "optB88-vdW": 0.0, "RPBE": 0.0}]}]}